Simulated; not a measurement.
{"material": "P4₂/mnm FeGa₃(111) on P6₃/mmc WSe₂(0001)", "family": "junctions of semiconductors and insulators", "design": {"substrate": "WSe2", "film": "FeGa3", "fit": 1}, "method": "One abrupt interface between two stoichiometric slabs in vacuum, at 0 K, with the film strained to the substrate. Indices are on the axes of each space group's standard setting. Each crystal was relaxed beforehand in r²SCAN+rVV10 in VASP. The learned potential PET-MAD ranked its faces and endings, and with D3 chose the arrangement, and but for magnetic metals and some other magnets set the film's thinning and inner displacements and each slab's far face, which DFT holds as they are. r²SCAN+rVV10 in our DFT code (PAW, 480 eV, dipole correction) relaxed up to 6 Å on each side of the interface, and the same atoms of each slab alone, for up to three pairs of endings. The values are those of the pair with the highest work of separation less the cost of its two cuts, which is the potential's less what the bare slabs gain in DFT. Band edges are those of the unstrained bulk crystals in HSE06, plus any spin–orbit shift from r²SCAN in VASP, lined up by the atoms' potentials in each slab's middle, and followed to the interface along any field there.", "check_against_measurements": {"summary": "The valence offsets were compared with published measurements on 103 pairs, whatever face was measured, and the conduction offsets on 40, many of them derived from measured gaps. They were 0.91 and 0.93 eV off (root mean square). Half of the valence offsets were within 0.38 eV, but 19 missed by over 1 eV, and the worst by 3.9 eV. Sorted afterwards, those with a face that is said to be made neutral by a partly filled plane, or with a warning of a field, did no better than predicting no change, and those with a gap of over 6 eV were about 1.2 eV off. The work and the dipole are unchecked. About a fifth of the library was added after this comparison: most of its magnets, ordered alloys and semimetals, every crystal of over 24 atoms, and those with Pr, Nd or a noble gas.", "properties": {"valence offset": {"bar": "missed, with a mean error in a change of 0.92 eV, against a bar of 0.35 and 1.76 for predicting no change", "least_change_taken_as_resolved": "0.95 eV"}, "conduction offset": {"bar": "missed, with a mean error in a change of 0.70 eV, against a bar of 0.35 and 1.42 for predicting no change", "least_change_taken_as_resolved": "0.95 eV"}}}, "warnings": ["Nothing tests how far the two crystals would react in time, or whether this interface could be grown. Other faces, endings or oxygen contents can give very different values."], "caution": "Some of these results are doubtful; see the notes after them.", "substrate": {"formula": "WSe2", "space_group": "P6_3/mmc", "lattice_lengths_A": [3.299, 3.299, 13.083], "face": "(0001)", "cells_in_the_ending": 1, "outer_planes_before_relaxing": "Se, W at 1.7 Å", "on_the_relaxed_bare_face": "each element's outermost atom lies at a depth of 0.0 Å for Se and 1.7 Å for W", "hse06_gap_eV": 1.42, "r2scan_rvv10_gap_without_spin_orbit_coupling_eV": 1.12, "spin_orbit_coupling_included": true, "bare_ionisation_energy_eV": 5.12, "bare_electron_affinity_eV": 3.7}, "film": {"formula": "FeGa3", "space_group": "P4_2/mnm", "lattice_lengths_A": [6.168, 6.168, 6.461], "face": "(111)", "cells_in_the_ending": 1, "outer_planes_before_relaxing": "Ga₂, FeGa₂ at 0.9 Å, Fe₂Ga₃ at 1.8 Å, Ga at 2.1 Å (the cut goes through a plane of Ga₄, and leaves it partly filled, with Ga₂)", "on_the_relaxed_bare_face": "each element's outermost atom lies at a depth of 0.0 Å for Ga and 0.6 Å for Fe", "note": "The lattice lengths are the unstrained crystal's, and the bare levels the strained film's.", "hse06_gap_eV": 0.92, "r2scan_rvv10_gap_without_spin_orbit_coupling_eV": 0.58, "spin_orbit_coupling_included": true, "bare_ionisation_energy_eV": 4.97, "bare_electron_affinity_eV": 4.05}, "fit": "1 cell of FeGa₃(111) on 7 of WSe₂(0001), with [01-1] along [5-4-10], in 66.0 Å² and 196 atoms; the film is strained by +0.1% and −3.0% in the plane and +1.0% along its normal", "values": {"valence_offset_eV": 0.33, "conduction_offset_eV": -0.16, "work_of_separation_J_per_m2": 0.59, "shortest_distance_across_A": 2.62, "interface_dipole_eV": 0.18, "alignment": "straddling (type I), with the lower conduction edge in FeGa₃ and the higher valence edge in FeGa₃"}, "standard_errors": {"work_of_separation_J_per_m2": 0.01, "valence_offset_eV": 0.05, "conduction_offset_eV": 0.05, "interface_dipole_eV": 0.11, "shortest_distance_across_A": 0.04}, "definitions": {"valence_offset_eV": "The film's valence edge less the substrate's.", "conduction_offset_eV": "The film's conduction edge less the substrate's.", "work_of_separation_J_per_m2": "The energy to part the interface into two relaxed slabs, with the film still strained.", "shortest_distance_across_A": "The shortest distance between an atom of the substrate and one of the film.", "interface_dipole_eV": "How far joining raises the film's levels against the substrate's, from where a common vacuum level puts them.", "standard_errors": "Rough allowances for tied endings, a field in a slab, charge in r²SCAN's bands or a semimetal's gap on the k-mesh. They aren't statistical, and leave out the method's own error."}, "search": ["the learned potential PET-MAD, with D3's dispersion, relaxed 64 placings of 2 pairs of endings, and has a work of separation of 0.69 J/m² for this one", "WSe₂ ends, before relaxing and in one cell of its face, in Se, W at 1.7 Å", "FeGa₃ ends, before relaxing and in one cell of its face, in Ga₂, FeGa₂ at 0.9 Å, Fe₂Ga₃ at 1.8 Å, Ga at 2.1 Å (the cut goes through a plane of Ga₄, and leaves it partly filled, with Ga₂)"], "other_endings": ["in the same DFT with FeGa₃ ending in Ga₂, FeGa₂ at 1.1 Å, Fe₂Ga₃ at 1.9 Å, Ga at 2.2 Å (the cut goes through a plane of Ga₃, and leaves it partly filled, with Ga₂), which ranks 0.08 J/m² behind: valence offset +0.43 eV, conduction offset −0.07 eV, dipole −0.04 eV and work of separation 0.58 J/m², with a bare ionisation energy of 4.65 eV for FeGa₃ and Ga–Se nearest across (its joined cell's furthest atom, of W, moved 1.96 Å; less sure, for next to no gap in the joined cell, states deep in a bare slab's gap, a rearranged joined cell and a rearranged bare slab)", "another pair of endings ties with the first, in this ranking or in the potential's alone, so its values could have come first"], "bonding": "shortest distance across 2.62 Å (Fe–Se, the film's atom first); contacts within 1.17 times their covalent radii and 0.7 Å of both atoms' shortest: Fe–Se 1.5 per nm² at 2.62 Å, Ga–Se 1.5 per nm² at 2.66 Å", "structure": {"cell_A": [[-1.65, 8.572, 0.0], [-6.599, -5.715, 0.0], [0.0, 0.0, 64.0]], "symbols": "Se W Se Se W Se Se W Se Se W Se Se W Se Se W Se Se W Se Se W Se Se W Se Se W Se Se W Se Se W Se Se W Se Se W Se Se W Se Se W Se Se W Se Se W Se Se W Se Se W Se Se W Se Se W Se Se W Se Se W Se Se W Se Se W Se Se W Se Se W Se Ga Ga Ga Ga Fe Ga Fe Fe Ga Ga Ga Fe Ga Ga Ga Ga Ga Ga Ga Ga Fe Ga Fe Fe Ga Ga Ga Fe Ga Ga Ga Ga Ga Ga Ga Ga Fe Ga Fe Fe Ga Ga Ga Fe Ga Ga Ga Ga Ga Ga Ga Ga Fe Ga Fe Fe Ga Ga Ga Fe Ga Ga Ga Ga Ga Ga Ga Ga Fe Ga Fe Fe Ga Ga Ga Fe Ga Ga Ga Ga Ga Ga Ga Ga Fe Ga Fe Fe Ga Ga Ga Fe Ga Ga Ga Ga Ga Ga Ga Ga Fe Ga Fe Fe Ga Ga Ga Fe Ga Ga Ga Ga", "substrate_atoms": 84, "positions_from_the_learned_potential_A": [[-3.29, -1.91, 6.79], [-4.95, -0.96, 8.45], [-3.3, -1.91, 10.11], [-4.95, -0.95, 13.43], [-3.3, -1.9, 15.09], [-4.95, -0.95, 16.76], [-3.3, -1.9, 19.97], [-4.95, -0.95, 21.63], [-3.3, -1.9, 23.3], [-5.05, -1.04, 26.62], [-3.4, -1.99, 28.28], [-5.05, -1.03, 29.92], [-4.94, 0.95, 6.79], [-6.59, 1.9, 8.45], [-4.95, 0.95, 10.11], [-6.6, 1.9, 13.43], [-4.95, 0.95, 15.09], [-6.6, 1.9, 16.76], [-4.95, 0.95, 19.97], [-6.6, 1.9, 21.63], [-4.95, 0.95, 23.3], [-6.71, 1.8, 26.62], [-5.05, 0.87, 28.28], [-6.71, 1.83, 29.93], [-1.64, 0.95, 6.79], [-3.3, 1.9, 8.45], [-1.65, 0.95, 10.11], [-3.3, 1.9, 13.43], [-1.65, 0.95, 15.09], [-3.3, 1.9, 16.76], [-1.65, 0.95, 19.97], [-3.3, 1.9, 21.63], [-1.65, 0.95, 23.3], [-3.39, 1.84, 26.63], [-1.76, 0.86, 28.28], [-3.4, 1.8, 29.95], [-3.29, 3.8, 6.79], [-4.95, 4.76, 8.45], [-3.3, 3.8, 10.11], [-4.95, 4.76, 13.43], [-3.3, 3.81, 15.09], [-4.95, 4.76, 16.76], [-3.3, 3.81, 19.97], [-4.95, 4.76, 21.63], [-3.3, 3.81, 23.3], [-5.02, 4.67, 26.63], [-3.36, 3.72, 28.33], [-5.06, 4.68, 29.91], [-6.59, 3.8, 6.79], [-6.59, -3.82, 8.45], [-6.59, 3.8, 10.11], [-6.6, -3.81, 13.43], [-6.6, 3.81, 15.09], [-6.6, -3.81, 16.76], [-6.6, 3.81, 19.97], [-6.6, -3.81, 21.63], [-6.6, 3.81, 23.3], [-6.7, -3.89, 26.62], [-6.7, 3.72, 28.27], [-6.71, -3.91, 29.9], [-6.59, -1.91, 6.79], [-1.65, 4.76, 8.45], [-6.59, -1.91, 10.11], [-1.65, 4.76, 13.43], [-6.6, -1.9, 15.09], [-1.65, 4.76, 16.76], [-6.6, -1.9, 19.97], [-1.65, 4.76, 21.63], [-6.6, -1.9, 23.3], [-1.75, 4.67, 26.63], [-6.71, -1.97, 28.3], [-1.72, 4.68, 30.08], [-1.64, 6.66, 6.79], [-1.65, -0.96, 8.45], [-1.65, 6.66, 10.11], [-1.65, -0.95, 13.43], [-1.65, 6.67, 15.09], [-1.65, -0.95, 16.76], [-1.65, 6.67, 19.97], [-1.65, -0.95, 21.63], [-1.65, 6.67, 23.3], [-1.74, -1.05, 26.62], [-1.75, 6.56, 28.31], [-1.75, -1.05, 29.93], [-4.49, -1.93, 57.21], [-6.9, -2.44, 56.87], [-7.41, 2.63, 56.19], [-5.18, 4.34, 56.22], [-5.11, 2.04, 56.05], [-3.51, 0.31, 55.88], [-3.14, -2.07, 55.35], [-1.31, -0.5, 55.27], [-6.36, 0.12, 55.7], [-2.96, 2.94, 55.73], [-2.53, 5.76, 55.44], [-1.06, 4.03, 54.86], [-5.32, -2.22, 54.42], [-0.81, 1.64, 54.48], [-5.27, 2.23, 53.77], [-8.05, 2.03, 53.55], [-4.67, 4.97, 53.58], [-2.62, -0.82, 53.36], [-2.44, 3.57, 52.84], [-6.99, -0.36, 52.83], [-6.72, -2.73, 52.48], [-5.23, -4.46, 52.04], [-6.62, 1.72, 51.77], [-4.55, 3.51, 51.78], [-1.46, 1.22, 51.75], [-4.79, -1.66, 51.73], [-4.3, 1.12, 51.5], [-2.8, -0.59, 51.09], [-2.15, 7.36, 50.79], [-4.19, 5.6, 50.79], [-7.0, -2.42, 50.11], [-3.15, 3.15, 49.94], [-6.45, 0.3, 49.94], [-5.9, 3.01, 49.77], [-4.16, -1.07, 49.09], [-2.12, 0.7, 49.09], [-3.51, 6.89, 48.79], [-2.01, 5.18, 48.38], [-1.77, 2.8, 48.11], [-6.3, -1.14, 48.12], [-4.85, 5.11, 48.11], [-1.55, 7.97, 48.12], [-6.05, -3.52, 47.85], [-6.2, 3.34, 47.44], [-3.9, 2.71, 47.14], [-5.94, 0.95, 47.14], [-2.16, -1.35, 46.46], [-4.9, -1.5, 46.29], [-1.6, 1.36, 46.29], [-1.05, 4.08, 46.12], [-7.56, 2.85, 45.44], [-5.52, 4.63, 45.44], [-5.26, 2.25, 45.14], [-3.76, 0.53, 44.73], [-3.52, -1.85, 44.46], [-1.45, -0.07, 44.47], [-6.6, 0.47, 44.46], [-3.3, 3.32, 44.46], [-2.85, 6.12, 44.2], [-1.35, 4.4, 43.79], [-5.65, -1.93, 43.49], [-1.1, 2.02, 43.49], [-5.56, 2.58, 42.81], [-1.71, 8.14, 42.64], [-5.0, 5.29, 42.64], [-2.8, -0.57, 42.47], [-2.71, 3.92, 41.79], [-7.27, -0.02, 41.79], [-7.01, -2.4, 41.49], [-5.51, -4.11, 41.08], [-6.92, 2.08, 40.81], [-4.85, 3.85, 40.82], [-1.75, 1.53, 40.81], [-5.05, -1.32, 40.81], [-4.6, 1.47, 40.55], [-3.1, -0.24, 40.14], [-2.45, 7.71, 39.84], [-4.5, 5.95, 39.84], [-0.71, 3.64, 39.16], [-3.46, 3.5, 38.99], [-6.75, 0.64, 38.99], [-6.2, 3.36, 38.82], [-4.46, -0.72, 38.14], [-2.42, 1.05, 38.14], [-2.16, -1.33, 37.84], [-2.32, 5.52, 37.33], [-2.08, 3.15, 37.11], [-6.6, -0.77, 37.11], [-5.12, 5.4, 37.32], [-1.8, 8.28, 37.31], [-6.34, -3.16, 36.88], [-6.47, 3.65, 36.52], [-4.18, 3.04, 36.02], [-6.2, 1.3, 36.01], [-2.35, -1.1, 35.54], [-5.16, -1.08, 35.33], [-1.98, 1.68, 35.34], [-1.37, 4.44, 35.01], [-6.3, -5.46, 34.8], [-5.68, 5.05, 34.82], [-5.65, 2.71, 33.93], [-4.08, 0.88, 33.42], [-3.68, -1.52, 33.6], [-1.74, 0.17, 33.59], [-6.87, 0.85, 33.03], [-3.66, 3.66, 33.09], [-3.1, 6.41, 32.9], [-1.55, 4.61, 32.58], [-5.83, -1.57, 32.63], [-1.42, 2.29, 32.67], [-6.22, -5.38, 32.35], [-4.25, -3.65, 32.38]], "relaxed_positions_A": [[-3.29, -1.91, 6.79], [-4.95, -0.96, 8.45], [-3.3, -1.91, 10.11], [-4.95, -0.95, 13.43], [-3.3, -1.9, 15.09], [-4.95, -0.95, 16.76], [-3.3, -1.9, 19.97], [-4.95, -0.95, 21.63], [-3.3, -1.9, 23.3], [-5.05, -0.99, 26.54], [-3.4, -1.94, 28.21], [-5.06, -0.99, 29.86], [-4.94, 0.95, 6.79], [-6.59, 1.9, 8.45], [-4.95, 0.95, 10.11], [-6.6, 1.9, 13.43], [-4.95, 0.95, 15.09], [-6.6, 1.9, 16.76], [-4.95, 0.95, 19.97], [-6.6, 1.9, 21.63], [-4.95, 0.95, 23.3], [-6.72, 1.86, 26.55], [-5.05, 0.92, 28.21], [-6.72, 1.88, 29.88], [-1.64, 0.95, 6.79], [-3.3, 1.9, 8.45], [-1.65, 0.95, 10.11], [-3.3, 1.9, 13.43], [-1.65, 0.95, 15.09], [-3.3, 1.9, 16.76], [-1.65, 0.95, 19.97], [-3.3, 1.9, 21.63], [-1.65, 0.95, 23.3], [-3.41, 1.88, 26.55], [-1.77, 0.9, 28.2], [-3.4, 1.85, 29.89], [-3.29, 3.8, 6.79], [-4.95, 4.76, 8.45], [-3.3, 3.8, 10.11], [-4.95, 4.76, 13.43], [-3.3, 3.81, 15.09], [-4.95, 4.76, 16.76], [-3.3, 3.81, 19.97], [-4.95, 4.76, 21.63], [-3.3, 3.81, 23.3], [-5.04, 4.71, 26.56], [-3.38, 3.76, 28.24], [-5.07, 4.72, 29.86], [-6.59, 3.8, 6.79], [-6.59, -3.82, 8.45], [-6.59, 3.8, 10.11], [-6.6, -3.81, 13.43], [-6.6, 3.81, 15.09], [-6.6, -3.81, 16.76], [-6.6, 3.81, 19.97], [-6.6, -3.81, 21.63], [-6.6, 3.81, 23.3], [-6.72, -3.84, 26.53], [-6.72, 3.77, 28.2], [-6.72, -3.84, 29.83], [-6.59, -1.91, 6.79], [-1.65, 4.76, 8.45], [-6.59, -1.91, 10.11], [-1.65, 4.76, 13.43], [-6.6, -1.9, 15.09], [-1.65, 4.76, 16.76], [-6.6, -1.9, 19.97], [-1.65, 4.76, 21.63], [-6.6, -1.9, 23.3], [-1.76, 4.73, 26.57], [-6.72, -1.93, 28.21], [-1.73, 4.72, 30.0], [-1.64, 6.66, 6.79], [-1.65, -0.96, 8.45], [-1.65, 6.66, 10.11], [-1.65, -0.95, 13.43], [-1.65, 6.67, 15.09], [-1.65, -0.95, 16.76], [-1.65, 6.67, 19.97], [-1.65, -0.95, 21.63], [-1.65, 6.67, 23.3], [-1.75, -1.01, 26.55], [-1.76, 6.61, 28.24], [-1.76, -0.99, 29.89], [-4.44, -1.95, 57.26], [-6.84, -2.46, 56.92], [-7.36, 2.62, 56.23], [-5.13, 4.33, 56.26], [-5.06, 2.03, 56.09], [-3.46, 0.3, 55.92], [-3.09, -2.08, 55.39], [-1.26, -0.51, 55.31], [-6.31, 0.11, 55.74], [-2.91, 2.92, 55.77], [-2.48, 5.74, 55.48], [-1.01, 4.02, 54.9], [-5.27, -2.23, 54.46], [-0.76, 1.63, 54.52], [-5.22, 2.22, 53.82], [-8.0, 2.02, 53.59], [-4.62, 4.96, 53.62], [-2.57, -0.83, 53.41], [-2.39, 3.56, 52.88], [-6.94, -0.37, 52.87], [-6.67, -2.74, 52.52], [-5.18, -4.47, 52.08], [-6.57, 1.7, 51.81], [-4.5, 3.5, 51.82], [-1.41, 1.21, 51.79], [-4.74, -1.67, 51.77], [-4.25, 1.11, 51.54], [-2.75, -0.6, 51.13], [-2.1, 7.35, 50.84], [-4.14, 5.59, 50.83], [-6.95, -2.43, 50.16], [-3.1, 3.14, 49.98], [-6.4, 0.28, 49.98], [-5.85, 3.0, 49.81], [-4.11, -1.08, 49.13], [-2.07, 0.69, 49.13], [-3.46, 6.88, 48.83], [-1.96, 5.17, 48.42], [-1.72, 2.79, 48.15], [-6.25, -1.15, 48.16], [-4.8, 5.1, 48.16], [-1.5, 7.96, 48.16], [-6.0, -3.53, 47.89], [-6.15, 3.32, 47.48], [-3.85, 2.7, 47.18], [-5.89, 0.94, 47.18], [-2.11, -1.36, 46.5], [-4.85, -1.51, 46.33], [-1.55, 1.35, 46.33], [-1.0, 4.07, 46.16], [-7.51, 2.84, 45.48], [-5.47, 4.61, 45.48], [-5.21, 2.23, 45.18], [-3.71, 0.52, 44.77], [-3.47, -1.86, 44.5], [-1.4, -0.09, 44.51], [-6.55, 0.45, 44.5], [-3.25, 3.31, 44.51], [-2.8, 6.11, 44.24], [-1.3, 4.39, 43.83], [-5.6, -1.95, 43.53], [-1.05, 2.01, 43.53], [-5.5, 2.56, 42.85], [-1.66, 8.13, 42.68], [-4.95, 5.28, 42.68], [-2.75, -0.58, 42.51], [-2.66, 3.91, 41.83], [-7.22, -0.03, 41.83], [-6.96, -2.41, 41.53], [-5.46, -4.13, 41.12], [-6.87, 2.07, 40.85], [-4.8, 3.84, 40.86], [-1.7, 1.52, 40.85], [-5.0, -1.34, 40.86], [-4.55, 1.46, 40.59], [-3.05, -0.25, 40.18], [-2.4, 7.7, 39.88], [-4.45, 5.94, 39.88], [-0.66, 3.63, 39.2], [-3.41, 3.49, 39.03], [-6.7, 0.63, 39.03], [-6.15, 3.35, 38.86], [-4.41, -0.74, 38.18], [-2.37, 1.04, 38.18], [-2.11, -1.34, 37.88], [-2.27, 5.51, 37.41], [-2.02, 3.13, 37.16], [-6.55, -0.79, 37.16], [-5.08, 5.41, 37.33], [-1.75, 8.28, 37.34], [-6.29, -3.17, 36.89], [-6.42, 3.65, 36.58], [-4.13, 3.05, 36.07], [-6.17, 1.29, 36.07], [-2.3, -1.13, 35.56], [-5.1, -1.06, 35.37], [-1.96, 1.65, 35.38], [-1.3, 4.39, 35.06], [-6.22, -5.44, 34.83], [-5.65, 5.0, 34.82], [-5.57, 2.65, 34.06], [-3.99, 0.83, 33.51], [-3.66, -1.58, 33.64], [-1.63, 0.18, 33.63], [-6.85, 0.84, 33.16], [-3.63, 3.68, 33.15], [-3.06, 6.41, 32.96], [-1.5, 4.6, 32.6], [-5.8, -1.56, 32.67], [-1.38, 2.29, 32.71], [-6.11, -5.36, 32.39], [-4.25, -3.67, 32.38]], "largest_force_eV_per_A": 0.055}, "notes_on_the_results": {"warnings": ["Alone, the slab of FeGa₃ has states deep in its gap, as a face that isn't fully reconstructed does. Its bare levels, the dipole and the work may therefore be far from a real surface's, and so may the line-up where the crystals hardly bond.", "The joined cell has next to no gap in r²SCAN, so the offsets depend on how the states there are filled.", "The joined cell has rearranged, moving an atom of Ga in FeGa₃ by 2.0 Å, and another search could end elsewhere.", "Alone, the slab of WSe₂ has rearranged, moving an atom of Se by 1.9 Å. Its bare levels are that slab's, and the work is measured against it.", "Alone, the slab of FeGa₃ has rearranged, moving an atom of Ga by 2.0 Å, much as in the joined cell. Its bare levels are that slab's, and the work is measured against it."]}, "run_times": ["structure search with the learned potential PET-MAD and D3 (196 atoms): 466 s on 16 vCPUs (AMD EPYC).", "r²SCAN+rVV10 potentials and edges of a bulk crystal in our DFT code, 2 runs (6 to 16 atoms): 6 to 7 s each on 16 vCPUs (AMD EPYC).", "HSE06 band edges of a bulk crystal in our DFT code (6 atoms): 15 s on 16 vCPUs (AMD EPYC).", "HSE06 band edges of a bulk crystal in our DFT code (16 atoms): 9 s on 60 vCPUs (AMD EPYC).", "r²SCAN+rVV10 relaxation of a slab in our DFT code, 5 runs (84 to 196 atoms): 89 to 1,526 s each on 16 vCPUs (AMD EPYC).", "r²SCAN+rVV10 single point of a slab in our DFT code, 2 runs (196 atoms): 406 to 794 s each on 60 vCPUs (AMD EPYC, Intel Xeon).", "r²SCAN+rVV10 single point of a slab in our DFT code, 3 runs (84 to 112 atoms): 164 to 246 s each on 16 vCPUs (AMD EPYC)."]}